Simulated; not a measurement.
{"title": "Diffusion of Br through Pd₂Si, as an interstitial", "series": ["Br in silicides, between the sites", "Light impurities in Pd₂Si, between the sites"], "method": "Plane-wave PAW DFT in VASP 6.6.1, in a neutral periodic cell of the ideal crystal, of fixed size, with no spin–orbit coupling. The supercells have no spin, though PBEsol tested the guest's main structures for a moment. The learned potentials PET-OMat-S 1.0 and PET-MAD-S 1.6 proposed structures and shaped the optimiser's steps, and give none of the values. r²SCAN relaxed them with quicker settings: a coarse 2×2×2 k-mesh, a smearing of 0.2 eV, a cutoff of 400 eV, and softer PAW datasets, some with fewer semicore shells. Those also gave the guest's force constants, by central differences with the host held still. Its final energies are single points at 500 eV, with the recommended or harder datasets, on a 5×5×4 mesh in the coarse mesh's density (Harris's energy), extrapolated from a smearing of 0.1 eV to none. For those each structure was given any symmetry that it had within 0.1 Å, and stretched to those datasets' lattice, which was relaxed at 800 eV. r²SCAN+rVV10, PBEsol and RPBE gave single points at those structures on the coarse mesh, stretched to each one's own lattice (for r²SCAN+rVV10 only to first order, by the pressure), and take r²SCAN's correction for the mesh and its force constants. Each relaxed its own gases and elements.", "search": "Between them the potentials found 27 forms and tried 160 paths. r²SCAN's runs on those that could matter numbered 113 for single points, 9 for relaxations and 13 for searches for saddles. Each new saddle that converged was followed down to its ends. Twenty random cases were searched again, harder and from another seed but with the same potentials. They gave no path that was over 0.02 eV (1%) lower. The guest may push out a host atom that stays near, but the crystal has no other defect. In a real film, grain boundaries are often much faster than the lattice.", "definitions": "A migration barrier is the highest saddle of the lowest path found on which the guest can travel without end in those directions, over its lowest form. Directions are on the conventional cell's three axes. The diffusivity is a lone interstitial's, from harmonic transition-state theory for each hop found, summed over the crystal's network of them. It counts only the guest's own vibrations, and leaves out the host's, tunnelling, recrossing, expansion, melting and changes of phase. The theory fails where a barrier is under a few kT, and an error of 0.1 eV is 0.75 decades at 400 °C. The activation energy and D₀ are those of the tangent to ln D against 1/kT. The permeability is the interstitials' steady flux times a film's thickness, with 1 bar of each named gas on one side and no guest on the other. It assumes a dilute solution, surfaces in equilibrium with the gases, and that no compound of the guest forms, so under a reactive gas it's only a coefficient, to be scaled down to the guest's real activity. A relaxation volume is the defect's swelling of the crystal at a fixed shape: the rise in the cell's pressure times its volume, over the bulk modulus for an even scaling of the perfect crystal. A free crystal's can differ much where the crystal is anisotropic or its atoms shift under pressure, and a small one even in sign. The strain energy is roughly what the even swelling would release, and hasn't been taken off.", "known_errors": "We found no sound measurement for this sort of guest and host, so these values are unchecked. In tests, a still finer mesh moved barriers by up to 0.04 eV (3%) in eight cases, harder datasets at 600 eV by up to 0.01 eV (1%) in six, and a self-consistent density by as much in five. The fine mesh's own correction can be 0.2 eV (about 10%), so the path that the coarse one chose may not be quite the lowest. The cell's size wasn't tested. Relaxation volumes come from the coarse mesh, and were up to 12% off for five interstitials, and probably about 20% for copper's vacancy, though one doubtful test gave 50%. A hop that seemed to lie well under the highest had only one single point, which can miss its top.", "doubts": ["Some of these results are doubtful; see the notes after them."], "host": {"name": "Pd₂Si", "structure": "Fe₂P type", "space_group": "P-62m (189)", "r²SCAN lattice constants, Å": [6.475, 6.475, 3.509], "r²SCAN bulk modulus, under a uniform stretch with no relaxation, GPa": 197, "supercell": "108 sites, about 11 Å or more from their images", "formation energy, eV per atom": {"r²SCAN": -0.69, "r²SCAN+rVV10": -0.7, "PBEsol": -0.76, "RPBE": -0.66}, "r²SCAN mean Bader charges, e": {"Pd": -0.39, "Si": 0.77}}, "traps": "In r²SCAN, the Pd vacancy binds this guest by 1.42 eV. That vacancy isn't a plain one: with the guest a host atom leaves its site. In r²SCAN, the Si vacancy binds this guest by 2.62 eV. With vacancies in equilibrium, r²SCAN has at most about 10^-2 of the guests as interstitials at 400 °C. So a measured diffusivity would be that much lower, unless the guest moves faster with vacancies, which wasn't calculated. Such traps lower the effective diffusivity, but not the steady permeation by interstitials.", "values": {"migration barrier along [0 0 1], eV": {"static": {"r²SCAN": 2.42, "r²SCAN+rVV10": 2.54, "PBEsol": 2.53, "RPBE": 2.18}, "with zero-point energies": {"r²SCAN": 2.42, "r²SCAN+rVV10": 2.53, "PBEsol": 2.52, "RPBE": 2.18}}, "agreement": "r²SCAN, r²SCAN+rVV10, PBEsol and RPBE put the lowest static barrier from 2.18 to 2.54 eV, a spread of 15% of r²SCAN's value.", "directions": "No way in all three dimensions was established.", "diffusivity in the fastest direction": {"direction, in r²SCAN at 400 °C": "along [0 0 1]", "log₁₀ D, with D in m²/s": {"100 °C": {"r²SCAN": -38.4, "r²SCAN+rVV10": -39.9, "PBEsol": -39.7, "RPBE": -35.1}, "400 °C": {"r²SCAN": -23.9, "r²SCAN+rVV10": -24.8, "PBEsol": -24.6, "RPBE": -22.1}, "800 °C": {"r²SCAN": -17.2, "r²SCAN+rVV10": -17.8, "PBEsol": -17.7, "RPBE": -16.1}}, "activation energy at 400 °C, eV": {"r²SCAN": 2.39, "r²SCAN+rVV10": 2.51, "PBEsol": 2.49, "RPBE": 2.15}, "log₁₀ D₀ at 400 °C, with D₀ in m²/s": {"r²SCAN": -6.0, "r²SCAN+rVV10": -6.0, "PBEsol": -6.0, "RPBE": -5.9}}, "log₁₀ of the permeability in the fastest direction, in atoms m⁻¹ s⁻¹": {"under Br₂": {"100 °C": {"r²SCAN": -52.4, "r²SCAN+rVV10": -53.0, "PBEsol": -56.2, "RPBE": -51.0}, "400 °C": {"r²SCAN": -21.0, "r²SCAN+rVV10": -21.4, "PBEsol": -23.2, "RPBE": -20.2}, "800 °C": {"r²SCAN": -6.4, "r²SCAN+rVV10": -6.6, "PBEsol": -7.8, "RPBE": -5.9}}, "under HBr and H₂": {"100 °C": {"r²SCAN": -60.1, "r²SCAN+rVV10": -60.6, "PBEsol": -63.8, "RPBE": -57.9}, "400 °C": {"r²SCAN": -25.5, "r²SCAN+rVV10": -25.8, "PBEsol": -27.5, "RPBE": -24.2}, "800 °C": {"r²SCAN": -9.3, "r²SCAN+rVV10": -9.5, "PBEsol": -10.7, "RPBE": -8.6}}}}, "the lowest form, in r²SCAN": {"form": "The guest lies 1.75 Å from the nearest site, which is one of Si. Sites with no atom of their own within 0.7 Å: Si (1.8 Å from the guest), Si (1.8 Å from the guest). An atom of Si (3.0 Å from the guest) lies off the sites, or shares one. An atom of Si (3.0 Å from the guest) lies off the sites, or shares one.", "guest's nearest atoms' distances, Å": {"Pd": [2.52, 2.52, 2.52, 2.97, 2.97, 2.97, 2.97, 2.97, 2.97], "Si": [3.02, 3.02]}, "guest's Bader charge, e": -0.33, "guest's Bader volume, Å³": 18.1, "quanta of the guest's vibrations, meV": [13, 21, 21], "relaxation volume, Å³": 27.5, "strain energy of the fixed cell, eV": 0.31, "atoms around the guest (x y z from it, Å)": "Pd -0.64 -2.44 0.00; Pd -1.79 1.77 0.00; Pd 2.43 0.67 0.00; Pd -2.29 -0.42 1.85; Pd 1.51 -1.77 1.85; Pd 0.78 2.19 1.85; Pd -2.29 -0.42 -1.85; Pd 1.51 -1.77 -1.85; Pd 0.78 2.19 -1.85; Si 0.00 0.00 3.02; Si 0.00 0.00 -3.02"}, "the highest saddle for travel along [0 0 1], in r²SCAN": {"on a hop in which": "the guest moves 1.9 Å and an atom of Si moves 1.55 Å", "form": "The guest is on a site of Si, 0.66 Å from its centre. Sites with no atom of their own within 0.7 Å: Pd (2.6 Å from the guest), Si (4.9 Å from the guest). An atom of Si (2.4 Å from the guest) lies off the sites, or shares one. An atom of Pd (4.1 Å from the guest) lies off the sites, or shares one. An atom of Si (5.4 Å from the guest) lies off the sites, or shares one.", "guest's nearest atoms' distances, Å": {"Si": [2.4], "Pd": [2.49, 2.55, 2.67, 2.78, 2.88]}, "guest's Bader charge, e": -0.41, "guest's Bader volume, Å³": 19.0, "quanta of the guest's vibrations across the path, meV": [17, 24], "relaxation volume, Å³": 36.5, "strain energy of the fixed cell, eV": 0.54, "atoms around the guest (x y z from it, Å)": "Si -1.07 -2.13 -0.25; Pd 0.80 2.25 0.70; Pd 2.17 0.35 -1.29; Pd -1.89 1.46 -1.19; Pd 1.42 -2.32 0.60; Pd -2.71 -0.69 0.69; Pd 1.99 0.22 2.43; Pd -1.56 1.34 2.47; Pd -0.95 -2.14 2.40; Si -0.12 -0.20 -3.35"}, "path": {"about": "These hops can be repeated without end, with any steps between forms that differ by under 0.35 Å, which are taken to have no barrier and aren't listed. Energies here are r²SCAN's with the quicker settings, which can be 0.1 eV or more off, over form A, which is the lowest. A form with no energy wasn't fully relaxed in DFT, and its shape may be a learned potential's.", "forms": {"A": {"energy, eV": 0.0, "form": "The guest lies 1.75 Å from the nearest site, which is one of Si. Sites with no atom of their own within 0.7 Å: Si (1.8 Å from the guest), Si (1.8 Å from the guest). An atom of Si (3.0 Å from the guest) lies off the sites, or shares one. An atom of Si (3.0 Å from the guest) lies off the sites, or shares one.", "guest's nearest atoms' distances, Å": {"Pd": [2.52, 2.52, 2.52, 2.97, 2.97, 2.97, 2.97, 2.97, 2.97], "Si": [3.02, 3.02]}}, "B": {"energy, eV": null, "form": "The guest lies 1.74 Å from the nearest site, which is one of Si. Sites with no atom of their own within 0.7 Å: Si (1.7 Å from the guest), Si (1.8 Å from the guest). An atom of Si (2.8 Å from the guest) lies off the sites, or shares one. An atom of Si (2.8 Å from the guest) lies off the sites, or shares one.", "guest's nearest atoms' distances, Å": {"Pd": [2.55, 2.55, 2.55, 2.96, 2.96, 2.97, 2.97, 2.98, 2.98], "Si": [2.82, 2.83]}}, "C": {"energy, eV": 1.28, "form": "The guest is on a site of Si, 0.41 Å from its centre. An atom of Si (3.0 Å from the guest) stands on a site of Pd. An atom of Pd (4.1 Å from the guest) lies off the sites, or shares one.", "guest's nearest atoms' distances, Å": {"Pd": [2.53, 2.59, 2.68, 2.69, 2.7, 2.79, 2.97, 3.17], "Si": [2.96]}}, "D": {"energy, eV": 2.2, "form": "The guest lies 1.54 Å from the nearest site, which is one of Si. Sites with no atom of their own within 0.7 Å: Si (1.5 Å from the guest), Pd (1.6 Å from the guest), Si (2.1 Å from the guest), Pd (2.4 Å from the guest). An atom of Si (2.3 Å from the guest) lies off the sites, or shares one. An atom of Pd (2.6 Å from the guest) lies off the sites, or shares one. An atom of Si (2.9 Å from the guest) lies off the sites, or shares one. An atom of Pd (3.8 Å from the guest) lies off the sites, or shares one.", "guest's nearest atoms' distances, Å": {"Si": [2.32, 2.91], "Pd": [2.56, 2.59, 2.6, 2.98]}}}, "hops": [{"from": "B", "to": "C", "top, eV": null, "note": "No saddle was shown to join these forms. The path is a learned potential's or a straight one, which DFT checked only by single points."}, {"from": "C", "to": "D", "in which": "the guest moves 1.9 Å and an atom of Si moves 1.55 Å", "top, eV": 2.41}, {"from": "D", "to": "A", "in which": "an atom of Si moves 2.35 Å", "top, eV": 2.25}]}, "notes_on_the_results": {"doubts": ["The fixed cell holds 0.31 eV of strain with the lowest interstitial, and in a larger one its energy would probably be lower by half of that or more.", "With the highest saddle the whole cell distorts (its far half by 0.15 Å), so its energy may depend much on the cell's size.", "The fixed cell holds 0.54 eV of strain with the highest saddle, and in a larger one its energy would probably be lower by half of that or more."]}, "run_times": ["a perfect crystal, relaxed in r²SCAN in VASP, 4 runs (1 to 9 atoms): 72 to 520 s each on 32 vCPUs (AMD EPYC, Intel Xeon).", "a perfect crystal, relaxed in PBEsol in VASP, 3 runs (1 to 9 atoms): 35 to 534 s each on 32 vCPUs (AMD EPYC, Intel Xeon).", "a perfect crystal, relaxed in RPBE in VASP, 3 runs (1 to 9 atoms): 33 to 388 s each on 32 vCPUs (AMD EPYC, Intel Xeon).", "a perfect crystal, relaxed in r²SCAN+rVV10 in VASP, 3 runs (1 to 9 atoms): 38 to 1,070 s each on 32 vCPUs (AMD EPYC, Intel Xeon).", "a reference gas, relaxed in r²SCAN in VASP, with its vibrations, 3 runs (2 atoms): 171 to 225 s each on 16 vCPUs (AMD EPYC).", "a reference gas, relaxed in PBEsol in VASP, with its vibrations, 3 runs (2 atoms): 78 to 195 s each on 16 vCPUs (AMD EPYC).", "a reference gas, relaxed in RPBE in VASP, with its vibrations, 3 runs (2 atoms): 80 to 177 s each on 16 vCPUs (AMD EPYC).", "a reference gas, relaxed in r²SCAN+rVV10 in VASP, with its vibrations, 3 runs (2 atoms): 389 to 766 s each on 16 vCPUs (AMD EPYC).", "single points in r²SCAN and r²SCAN+rVV10 in VASP, with Bader charges by critic2, and r²SCAN's levels on the fine mesh, 6 runs (108 to 109 atoms): 2,068 to 5,318 s each on 32 vCPUs (AMD EPYC, Intel Xeon).", "a PBEsol single point in VASP, on the coarse mesh, 6 runs (108 to 109 atoms): 399 to 1,020 s each on 16 vCPUs (AMD EPYC, Intel Xeon).", "a RPBE single point in VASP, on the coarse mesh, 6 runs (108 to 109 atoms): 638 to 1,167 s each on 16 vCPUs (AMD EPYC).", "a search for forms and paths with the learned potential PET-OMat-S 1.0, which only proposes structures (109 atoms): 1,912 s on 8 vCPUs (AMD EPYC).", "a search for forms and paths with the learned potential PET-MAD-S 1.6, which only proposes structures (109 atoms): 4,049 s on 8 vCPUs (AMD EPYC).", "the choice of the next runs, with any further paths from the learned potential PET-OMat-S 1.0, 23 runs: 2 to 469 s each on 4 vCPUs (AMD EPYC, Intel Xeon).", "a r²SCAN single point in VASP, to screen a proposed structure, 113 runs (109 atoms): 396 to 2,293 s each on 16 vCPUs (AMD EPYC, Intel Xeon).", "a r²SCAN relaxation in VASP, with the guest's force constants, 9 runs (109 atoms): 1,369 to 5,364 s each on 32 vCPUs (AMD EPYC, Intel Xeon).", "a r²SCAN search for a saddle in VASP, with the guest's force constants and a descent to its ends, 12 runs (109 atoms): 3,015 to 13,872 s each on 32 vCPUs (AMD EPYC, Intel Xeon).", "a r²SCAN search for a saddle in VASP, from an elastic band, with the guest's force constants and a descent to its ends (109 atoms): 21,299 s on 32 vCPUs (Intel Xeon).", "PBEsol single points in VASP, with and without spin, 2 runs (109 atoms): 1,402 to 2,384 s each on 16 vCPUs (AMD EPYC, Intel Xeon)."]}